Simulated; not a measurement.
{"stack": "amorphous HfO₂ on monolayer WS₂", "model": "The clean cell has 198 atoms and is 12.7 × 11.0 Å in the plane. It repeats 6 Å of monolayer WS₂ and 13 Å of amorphous HfO₂, with no vacuum. The periodic stack alternates unstrained monolayer WS₂ with amorphous HfO₂, whose outermost O atoms are 11 Å apart, across van der Waals gaps. One S atom has a weak bond of 2.9 Å to an exposed Hf. The oxide's faces have 2.9 hydroxyl groups per nm². The oxide was melted and quenched alone, between flat walls, on the learned potential NEP89, and then annealed on the learned potential PET-MAD, while a restraint kept the film from polarising along the normal. This one was chosen from 8 that r²SCAN+rVV10 relaxed, by their energies, gaps, built-in fields and odd coordinations. It was made with Mo, of which W then replaced all. r²SCAN+rVV10 aged it by keeping whichever of 294 local disturbances lowered it without ordering the glass further, and relaxed its atoms and its period. It is one model of many possible local structures.", "method": "Plane-wave PAW DFT, with waves that fade out about a cutoff of 510 eV and end at 561, the one k-point (¼, ¼, ¼) and 0.01 eV of Gaussian smearing. The meta-GGA r²SCAN and the screened hybrid HSE06 each relaxed all the atoms, at a fixed lattice. In this stack r²SCAN has rVV10 and HSE06 has D3(BJ), and the others have no dispersion. A layer's band edges are calculated apart, in the same functional on a k-mesh, and lined up by the potential at its inner atoms. They are the bulk material's, and lack a thin layer's confinement, though a monolayer's are those of the lone sheet. A crystal's have r²SCAN's shift from spin–orbit coupling, which nothing else has, and a glass's lie in the tails of its bands. The edges of WS₂ are its lone monolayer's, over the whole zone and with r²SCAN's shift from spin–orbit coupling. The edges of amorphous HfO₂ are the mean highest filled and lowest empty levels of 6 bulk cells of about 110 atoms. They lie in its bands' tails, lack spin–orbit coupling, and in HSE06 scatter by 0.10 and 0.05 eV. Learned potentials quenched those cells, which were picked from more for a low energy and a wide gap, and DFT relaxed them.", "known_errors": "Against 36 measured valence offsets at insulators, HSE06 was 0.73 eV off on average (36% of their size), mostly too low. That missed our marks, but beat predicting no change between like cases. Against 21 measured barriers for electrons, counted from either edge of the channel, HSE06 was 0.62 eV off on average (19% of their size). That missed our marks, but beat predicting no change between like cases. Laboratories differ by over 1 eV on several of these pairs, and many samples have an interlayer that these stacks lack. So small an interface with a glass has a dipole of its own: over the unstrained models of SiO₂ on Si(001), HSE06's barrier for holes runs from 3.4 to 4.1 eV, a range of 18%.", "band_offsets": [{"at": "interface 1, monolayer WS₂ under amorphous HfO₂", "from": "monolayer WS₂", "into": "amorphous HfO₂", "barrier for holes, eV": {"HSE06": 1.26, "HISS": 1.71, "TASK": 0.72, "r²SCAN": 0.78}, "barrier for electrons, eV": {"HSE06": 2.23, "HISS": 2.49, "TASK": 2.82, "r²SCAN": 1.93}}, {"at": "interface 2, monolayer WS₂ over amorphous HfO₂", "from": "monolayer WS₂", "into": "amorphous HfO₂", "barrier for holes, eV": {"HSE06": 1.35, "HISS": 1.79, "TASK": 0.77, "r²SCAN": 0.87}, "barrier for electrons, eV": {"HSE06": 2.14, "HISS": 2.42, "TASK": 2.76, "r²SCAN": 1.84}}], "layers": [{"material": "monolayer WS₂", "heights_angstrom": [0.0, 6.2], "monolayer_gap_eV": {"HSE06": 2.07, "HISS": 2.15, "TASK": 1.78, "r²SCAN": 1.71}, "HSE06's slope of an electron's energy along z, eV/nm, by a fit that is drawn towards zero where the sites scatter": 0.01}, {"material": "amorphous HfO₂", "heights_angstrom": [6.2, 19.7], "bulk_gap_eV": {"HSE06": 5.55, "HISS": 6.36, "TASK": 5.32, "r²SCAN": 4.42}, "HSE06's slope of an electron's energy along z, eV/nm, by a fit that is drawn towards zero where the sites scatter": -0.07}], "this_cell's_own_gap_at_its_k_point_eV": {"HSE06": 2.57, "HISS": 2.69, "TASK": 2.17, "r²SCAN": 2.18}, "structure_in_HSE06": {"lattice_angstrom": [[12.681, 0.0, 0.0], [0.0, 10.982, 0.0], [0.0, 0.0, 19.654]], "symbols": ["W", "S", "S", "S", "S", "W", "S", "S", "W", "S", "S", "W", "S", "S", "S", "S", "W", "S", "S", "W", "S", "S", "W", "S", "S", "W", "S", "S", "W", "S", "S", "W", "S", "S", "W", "S", "S", "W", "S", "S", "W", "W", "S", "S", "W", "S", "S", "W", "Hf", "Hf", "Hf", "Hf", "Hf", "Hf", "Hf", "Hf", "Hf", "Hf", "Hf", "Hf", "Hf", "Hf", "Hf", "Hf", "Hf", "Hf", "Hf", "Hf", "Hf", "Hf", "Hf", "Hf", "Hf", "Hf", "Hf", "Hf", "Hf", "Hf", "Hf", "Hf", "Hf", "Hf", "Hf", "Hf", "Hf", "Hf", "Hf", "Hf", "Hf", "Hf", "Hf", "Hf", "Hf", "Hf", "O", "O", "O", "O", "O", "O", "O", "O", "O", "O", "O", "O", "O", "O", "O", "O", "O", "O", "O", "O", "O", "O", "O", "O", "O", "O", "O", "O", "O", "O", "O", "O", "O", "O", "O", "O", "O", "O", "O", "O", "O", "O", "O", "O", "O", "O", "O", "O", "O", "O", "O", "O", "O", "O", "O", "O", "O", "O", "O", "O", "O", "O", "O", "O", "O", "O", "O", "O", "O", "O", "O", "O", "O", "O", "O", "O", "O", "O", "O", "O", "O", "O", "O", "O", "O", "O", "O", "O", "O", "O", "O", "O", "O", "O", "O", "O", "H", "H", "H", "H", "H", "H", "H", "H"], "positions_angstrom": [[12.4, 0.45, 3.08], [1.28, 1.37, 4.64], [1.3, 1.38, 1.54], [12.4, 4.14, 4.64], [12.41, 4.11, 1.53], [2.88, 0.47, 3.1], [4.47, 1.38, 4.65], [4.46, 1.38, 1.54], [1.3, 3.2, 3.1], [2.89, 4.13, 4.65], [2.88, 4.12, 1.55], [12.4, 5.95, 3.07], [1.3, 6.87, 4.63], [1.31, 6.87, 1.52], [12.4, 9.59, 4.6], [12.41, 9.63, 1.5], [6.05, 0.47, 3.09], [7.63, 1.39, 4.63], [7.63, 1.38, 1.52], [4.47, 3.21, 3.09], [6.06, 4.13, 4.63], [6.04, 4.12, 1.53], [2.88, 5.95, 3.09], [4.47, 6.87, 4.64], [4.45, 6.88, 1.55], [1.3, 8.7, 3.06], [2.87, 9.61, 4.64], [2.89, 9.63, 1.53], [9.21, 0.47, 3.08], [10.8, 1.37, 4.63], [10.82, 1.39, 1.55], [7.63, 3.21, 3.07], [9.22, 4.14, 4.62], [9.23, 4.11, 1.53], [6.05, 5.96, 3.08], [7.64, 6.87, 4.62], [7.63, 6.87, 1.51], [4.47, 8.71, 3.09], [6.06, 9.62, 4.64], [6.04, 9.62, 1.55], [10.82, 3.22, 3.09], [9.22, 5.96, 3.06], [10.8, 6.87, 4.6], [10.82, 6.86, 1.5], [7.63, 8.7, 3.07], [9.23, 9.59, 4.58], [9.22, 9.63, 1.54], [10.83, 8.69, 3.04], [7.07, 8.91, 16.6], [5.03, 7.75, 14.35], [8.07, 6.3, 14.43], [2.96, 3.99, 11.48], [6.57, 2.6, 8.68], [8.27, 9.3, 12.79], [1.62, 9.45, 14.4], [10.29, 1.57, 11.35], [4.25, 2.46, 17.12], [4.61, 6.98, 11.31], [9.6, 4.41, 9.62], [9.09, 10.06, 9.43], [11.58, 4.79, 15.19], [7.76, 1.56, 17.53], [3.23, 8.23, 8.65], [11.19, 0.37, 14.16], [1.8, 6.07, 14.0], [1.3, 0.72, 16.73], [12.19, 4.67, 11.65], [11.24, 2.09, 17.05], [3.08, 0.53, 8.34], [10.71, 1.2, 7.57], [4.65, 4.48, 14.47], [5.91, 0.9, 14.46], [5.96, 10.22, 8.86], [0.09, 5.83, 8.58], [1.03, 2.86, 8.35], [0.85, 7.72, 17.26], [3.58, 4.74, 8.31], [7.22, 5.08, 17.36], [7.19, 7.05, 9.28], [11.06, 7.95, 14.08], [10.2, 7.12, 17.14], [10.28, 10.19, 17.37], [1.16, 0.53, 11.21], [8.55, 3.03, 14.31], [3.82, 5.99, 17.47], [4.03, 10.2, 11.88], [3.9, 9.51, 16.87], [6.85, 4.16, 11.58], [12.64, 9.29, 8.42], [1.24, 3.98, 17.31], [1.33, 2.6, 14.16], [0.87, 7.95, 11.19], [7.09, 1.07, 11.45], [10.21, 7.35, 10.96], [2.95, 3.21, 9.61], [7.86, 6.95, 16.51], [9.18, 5.67, 18.25], [1.27, 7.53, 9.08], [10.99, 5.01, 8.35], [6.48, 6.22, 11.1], [5.68, 6.09, 18.54], [7.13, 10.87, 13.2], [10.2, 0.54, 15.83], [6.87, 2.43, 13.07], [5.78, 10.57, 10.8], [3.57, 9.1, 14.86], [3.77, 6.54, 13.16], [1.8, 2.3, 12.12], [5.66, 9.46, 18.16], [5.94, 2.54, 10.55], [7.83, 4.55, 15.54], [9.28, 7.4, 13.01], [10.25, 5.34, 11.39], [5.82, 1.57, 17.94], [5.72, 10.31, 15.69], [3.05, 8.29, 10.77], [1.37, 7.54, 15.39], [5.21, 8.6, 12.51], [1.72, 0.54, 14.69], [7.48, 4.38, 9.59], [6.72, 6.3, 7.57], [9.81, 1.7, 13.32], [0.96, 4.56, 15.34], [5.16, 1.1, 8.28], [9.76, 1.28, 18.21], [10.45, 0.72, 9.46], [11.87, 10.66, 7.28], [12.04, 2.58, 7.35], [3.16, 0.18, 10.34], [4.55, 0.64, 13.06], [8.09, 10.52, 17.19], [11.09, 3.19, 10.61], [2.28, 2.59, 16.13], [7.19, 8.32, 14.41], [1.66, 9.67, 16.66], [11.64, 8.46, 17.95], [9.13, 10.79, 7.37], [3.62, 6.62, 7.66], [1.58, 4.77, 7.63], [1.65, 5.92, 17.87], [5.28, 8.09, 9.59], [9.97, 8.71, 15.9], [0.54, 4.26, 9.9], [12.19, 6.55, 10.47], [2.07, 10.24, 12.5], [12.09, 0.13, 17.43], [12.0, 6.53, 16.46], [0.43, 9.71, 10.37], [0.57, 2.21, 18.03], [5.3, 4.52, 16.62], [3.45, 5.84, 15.49], [5.25, 7.81, 16.38], [12.04, 0.77, 12.22], [3.35, 0.54, 17.32], [8.94, 2.82, 7.92], [7.83, 3.44, 18.16], [7.48, 0.68, 9.27], [3.26, 4.0, 18.07], [4.89, 4.24, 12.32], [2.47, 2.04, 7.24], [10.69, 8.84, 9.42], [12.13, 7.52, 7.37], [10.02, 6.19, 15.16], [12.26, 9.59, 14.55], [11.85, 4.08, 17.18], [1.04, 1.13, 9.32], [9.09, 6.43, 9.46], [3.71, 5.54, 10.2], [8.44, 8.54, 10.87], [7.55, 8.98, 8.5], [1.52, 7.88, 13.05], [8.87, 10.93, 11.33], [7.54, 1.8, 15.56], [1.51, 5.4, 11.99], [12.31, 3.59, 13.39], [8.19, 4.68, 13.06], [10.2, 3.28, 15.48], [4.29, 9.8, 7.84], [6.04, 5.96, 14.22], [8.54, 2.64, 11.05], [3.07, 7.91, 17.82], [12.2, 6.16, 13.68], [5.31, 3.89, 7.82], [12.45, 1.76, 15.37], [4.8, 2.51, 15.16], [2.8, 4.02, 13.71], [11.63, 8.26, 12.14], [9.96, 9.83, 13.55], [9.02, 8.53, 18.29], [1.89, 9.78, 7.97], [9.0, 3.41, 7.16], [9.03, 10.11, 6.7], [11.26, 7.44, 6.97], [6.29, 5.44, 7.46], [5.84, 6.87, 19.08], [8.92, 8.4, 19.24], [5.84, 10.34, 18.52], [9.55, 4.88, 18.65]]}, "run_times": ["r²SCAN relaxation (198 atoms): 143 s on 16 vCPUs (AMD EPYC).", "r²SCAN single point with a search for lower states in the DFT code (198 atoms): 217 s on 16 vCPUs (AMD EPYC).", "HSE06 relaxation (198 atoms): 1,190 s on 16 vCPUs (AMD EPYC).", "HSE06 single point with a search for lower states in the DFT code (198 atoms): 57 s on one H200.", "HISS single point with a search for lower states in the DFT code (198 atoms): 91 s on one H100.", "TASK single point with a search for lower states in the DFT code (198 atoms): 602 s on 16 vCPUs (AMD EPYC)."]}